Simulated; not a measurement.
{"material": "I4/mmm VNi₃(101) on Pnma CuSbS₂(001)", "family": "metals on semiconductors and insulators", "design": {"substrate": "CuSbS2", "film": "VNi3", "fit": 1}, "method": "One abrupt interface between two stoichiometric slabs in vacuum, at 0 K, with the film strained to the substrate. Each crystal was relaxed beforehand in r²SCAN+rVV10 in VASP. The learned potential PET-MAD ranked its faces and endings, and with D3 chose the arrangement, and but for a ferromagnet set the film's thinning and inner displacements and each slab's far face, which DFT holds as they are. r²SCAN+rVV10 in our DFT code (PAW, 480 eV, dipole correction) relaxed up to 6 Å on each side of the interface, and the same atoms of each slab alone, for up to three pairs of endings. The values are those of the pair with the highest work of separation less what its two cuts cost in the potential. Band edges are those of the unstrained bulk crystals in HSE06, plus any spin–orbit shift from r²SCAN in VASP, lined up by the atoms' potentials in each slab's middle, and followed to the interface along any field there.", "check_against_measurements": {"summary": "The barriers were compared with published measurements on 249 pairs, whatever face was measured and with a pair's two barriers related by its measured gap, and were 0.45 eV off for electrons and 0.53 for holes (root mean square), with the largest misses on wide gaps. Their differences between two substrates under one metal beat predicting none, though for electrons only narrowly without the gaps of over 5 eV, but those between two metals on one substrate didn't: they were 0.44 eV off against 0.38, though 70% of those measured at 0.2 eV or more had the right sign. The works were compared with those of 62 pairs, mostly from liquid drops on ceramics or glass and then raised by 28% (the median by which the solid metals' calculated surface energies exceed their liquids' measured surface tensions), and were 0.76 J/m² too high on average, most of all on nitrides, SiC and diamond, and their differences were worse than predicting none (1.04 against 0.54 J/m²). The dipole is unchecked. Where two metals' barriers were calculated to differ by 0.65 eV or more, the measured difference was typically a third of that, so a ranking of metals is the calculation's, and may not hold in real contacts. The 25 electron barriers that were calculated at 0.6 eV or less, with 1.5 eV or more for holes, were 0.5 eV too low on average. About a fifth of the library was added after this comparison: most of its magnets, ordered alloys and semimetals, every crystal of over 24 atoms, and those with Pr, Nd or a noble gas. Eleven electron barriers with those metals, seven of them Cr's, were then 0.77 eV off, or 0.43 without Cr on BN, which was 2.2 eV too low. Three more were stopped unfinished.", "properties": {"electron barrier": {"bar": "missed, with an error in a change of substrate of 0.63 eV, against a bar of 0.40 and 1.31 for predicting no change", "least_change_taken_as_resolved": "0.65 eV"}, "hole barrier": {"bar": "missed, with an error in a change of substrate of 0.80 eV, against a bar of 0.40 and 1.71 for predicting no change", "least_change_taken_as_resolved": "0.8 eV"}}, "failed": {"a barrier's change between two metals on one substrate": "an error of 0.44 eV, against a bar of 0.40 and 0.38 for predicting no change", "work of separation": "an error in a change of 1.04 J/m², against a bar of 0.45 and 0.54 for predicting no change"}}, "warnings": ["Nothing tests whether the two crystals would react, or whether this interface could be grown. Other faces, endings or oxygen contents can give very different values."], "caution": "Some of these results are doubtful; see the notes after them.", "substrate": {"formula": "CuSbS2", "space_group": "Pnma", "lattice_lengths_A": [6.042, 3.769, 14.415], "face": "(001)", "cells_in_the_ending": 1, "outer_planes_before_relaxing": "CuS, S at 1.2 Å, Sb at 1.7 Å", "hse06_gap_eV": 1.64, "spin_orbit_coupling_included": true, "bare_ionisation_energy_eV": 5.86, "bare_electron_affinity_eV": 4.22}, "film": {"formula": "VNi3", "space_group": "I4/mmm", "lattice_lengths_A": [3.484, 3.484, 7.109], "face": "(101)", "cells_in_the_ending": 1, "outer_planes_before_relaxing": "V, Ni at 0.8 Å, Ni at 1.6 Å, Ni at 2.3 Å", "bare_work_function_eV": 3.55}, "fit": "7 cells of VNi₃(101) on 4 of CuSbS₂(001), with [10-1] along [010], in 91.1 Å² and 240 atoms; the film is strained by −0.9% and −4.8% in the plane and +2.5% along its normal", "values": {"electron_barrier_eV": 0.38, "hole_barrier_eV": 1.26, "work_of_separation_J_per_m2": 3.12, "shortest_distance_across_A": 2.13, "interface_dipole_eV": -1.05}, "standard_errors": {"work_of_separation_J_per_m2": 0.07, "electron_barrier_eV": 0.09, "hole_barrier_eV": 0.09, "interface_dipole_eV": 0.54, "shortest_distance_across_A": 0.06}, "definitions": {"electron_barrier_eV": "The substrate's conduction edge less the Fermi level.", "hole_barrier_eV": "The Fermi level less the substrate's valence edge.", "work_of_separation_J_per_m2": "The energy to part the interface into two relaxed slabs, with the film still strained.", "shortest_distance_across_A": "The shortest distance between an atom of the substrate and one of the film.", "interface_dipole_eV": "How far joining raises the film's levels against the substrate's, from where a common vacuum level puts them.", "standard_errors": "Rough allowances for tied endings, a field in a slab or charge in r²SCAN's bands. They aren't statistical, and leave out the method's own error."}, "search": ["the learned potential PET-MAD, with D3's dispersion, relaxed 48 placings of 6 pairs of endings, and has a work of separation of 3.38 J/m² for this one", "CuSbS₂ ends, before relaxing and in one cell of its face, in CuS, S at 1.2 Å, Sb at 1.7 Å", "VNi₃ ends, before relaxing and in one cell of its face, in V, Ni at 0.8 Å, Ni at 1.6 Å, Ni at 2.3 Å"], "other_endings": ["in the same DFT with VNi₃ ending in Ni, Ni at 0.8 Å, V at 1.6 Å, Ni at 2.3 Å, which ranks 0.04 J/m² behind: electron barrier 0.47 eV, hole barrier 1.17 eV, dipole −0.05 eV and work of separation 2.99 J/m²", "in the same DFT with VNi₃ ending in Ni, V at 0.8 Å, Ni at 1.6 Å, Ni at 2.3 Å, which ranks 0.06 J/m² behind: electron barrier 0.57 eV, hole barrier 1.07 eV, dipole +0.04 eV and work of separation 2.98 J/m²", "another pair of endings ties with the first, in this ranking or in the potential's alone, so its values could have come first"], "bonding": "shortest distance across 2.13 Å (Ni–S, the film's atom first); contacts within 1.17 times their covalent radii and 0.7 Å of both atoms' shortest: Ni–S 8.8 per nm² at 2.13–2.60 Å, V–S 17.6 per nm² at 2.28–2.59 Å, Ni–Cu 8.8 per nm² at 2.44–2.61 Å, V–Cu 13.2 per nm² at 2.48–2.81 Å, V–Sb 2.2 per nm² at 2.75–2.77 Å", "structure": {"cell_A": [[-7.538, 0.0, 0.0], [-3.769, -12.085, 0.0], [0.0, 0.0, 53.76]], "symbols": "S Cu S Sb Sb S Cu S S Cu S Sb Sb S Cu S S Cu S Sb Sb S Cu S S Cu S Sb Sb S Cu S S Cu S Sb Sb S Cu S S Cu S Sb Sb S Cu S S Cu S Sb Sb S Cu S S Cu S Sb Sb S Cu S S Cu S Sb Sb S Cu S S Cu S Sb Sb S Cu S S Cu S Sb Sb S Cu S S Cu S Sb Sb S Cu S S Cu S Sb Sb S Cu S S Cu S Sb Sb S Cu S S Cu S Sb Sb S Cu S S Cu S Sb Sb S Cu S Ni Ni Ni V Ni Ni Ni V Ni Ni Ni V Ni Ni Ni V Ni Ni Ni V Ni Ni Ni V Ni Ni Ni V Ni Ni Ni V Ni Ni Ni V Ni Ni Ni V Ni Ni Ni V Ni Ni Ni V Ni Ni Ni V Ni Ni Ni V Ni Ni Ni V Ni Ni Ni V Ni Ni Ni V Ni Ni Ni V Ni Ni Ni V Ni Ni Ni V Ni Ni Ni V Ni Ni Ni V Ni Ni Ni V Ni Ni Ni V Ni Ni Ni V Ni Ni Ni V Ni Ni Ni V Ni Ni Ni V", "substrate_atoms": 128, "positions_from_the_learned_potential_A": [[-6.6, -3.7, 6.69], [-6.59, -1.6, 7.35], [-4.71, -0.57, 7.78], [-4.71, -4.23, 8.33], [-6.6, -1.6, 10.31], [-6.6, -5.26, 10.77], [-4.71, -4.54, 11.84], [-4.71, -2.26, 11.92], [-4.71, -5.28, 13.99], [-4.71, -1.52, 14.08], [-6.6, -2.27, 15.16], [-6.6, -4.67, 15.64], [-4.71, -1.37, 17.48], [-4.71, -3.77, 17.96], [-6.6, -4.53, 19.04], [-6.6, -0.76, 19.13], [-6.6, -3.78, 21.2], [-6.6, -1.51, 21.28], [-4.71, -0.75, 22.37], [-4.71, -4.39, 22.85], [-6.6, -1.65, 24.68], [-6.6, -5.29, 25.17], [-4.71, -4.54, 26.25], [-4.71, -2.26, 26.34], [-4.71, -5.28, 28.41], [-4.71, -1.52, 28.49], [-6.61, -2.23, 29.43], [-6.59, -4.7, 29.97], [-4.81, -0.7, 32.3], [-4.38, -4.14, 33.07], [-6.37, -4.02, 34.34], [-6.65, -0.75, 34.82], [-2.83, -3.7, 6.69], [-2.82, -1.6, 7.35], [-0.94, -0.57, 7.78], [-8.48, -4.23, 8.33], [-2.83, -1.6, 10.31], [-2.83, -5.26, 10.77], [-8.48, -4.54, 11.84], [-0.94, -2.26, 11.92], [-8.48, -5.28, 13.99], [-0.94, -1.52, 14.08], [-2.83, -2.27, 15.16], [-2.83, -4.67, 15.64], [-0.94, -1.37, 17.48], [-8.48, -3.77, 17.96], [-2.83, -4.53, 19.04], [-2.83, -0.76, 19.13], [-2.83, -3.78, 21.2], [-2.83, -1.51, 21.28], [-0.94, -0.75, 22.37], [-8.48, -4.39, 22.85], [-2.83, -1.65, 24.68], [-2.83, -5.29, 25.17], [-8.48, -4.54, 26.25], [-0.94, -2.26, 26.34], [-8.48, -5.28, 28.41], [-0.94, -1.52, 28.49], [-2.83, -2.24, 29.56], [-2.8, -4.58, 30.04], [-7.5, -1.23, 31.62], [-7.95, -3.47, 32.89], [-2.21, -4.45, 33.77], [-2.3, -0.88, 33.96], [-6.6, -9.74, 6.69], [-6.59, -7.64, 7.35], [-4.71, -6.61, 7.78], [-4.71, -10.28, 8.33], [-6.6, -7.64, 10.31], [-6.6, -11.3, 10.77], [-4.71, -10.58, 11.84], [-4.71, -8.31, 11.92], [-4.71, -11.33, 13.99], [-4.71, -7.56, 14.08], [-6.6, -8.31, 15.16], [-6.6, -10.71, 15.64], [-4.71, -7.41, 17.48], [-4.71, -9.82, 17.96], [-6.6, -10.57, 19.04], [-6.6, -6.8, 19.13], [-6.6, -9.82, 21.2], [-6.6, -7.55, 21.28], [-4.71, -6.79, 22.37], [-4.71, -10.43, 22.85], [-6.6, -7.69, 24.68], [-6.6, -11.33, 25.17], [-4.71, -10.58, 26.25], [-4.71, -8.31, 26.34], [-4.71, -11.33, 28.41], [-4.71, -7.56, 28.49], [-6.6, -8.38, 29.51], [-6.61, -10.88, 30.08], [-4.44, -6.67, 32.36], [-4.16, -9.65, 33.37], [-6.26, -10.67, 34.17], [-6.34, -7.38, 34.9], [-10.37, -9.74, 6.69], [-2.82, -7.64, 7.35], [-8.48, -6.61, 7.78], [-8.48, -10.28, 8.33], [-2.83, -7.64, 10.31], [-10.36, -11.3, 10.77], [-8.48, -10.58, 11.84], [-8.48, -8.31, 11.92], [-8.48, -11.33, 13.99], [-8.48, -7.56, 14.08], [-2.83, -8.31, 15.16], [-10.36, -10.71, 15.64], [-8.48, -7.41, 17.48], [-8.48, -9.82, 17.96], [-10.36, -10.57, 19.04], [-2.83, -6.8, 19.13], [-10.36, -9.82, 21.2], [-2.83, -7.55, 21.28], [-8.48, -6.79, 22.37], [-8.48, -10.43, 22.85], [-2.83, -7.69, 24.68], [-10.36, -11.33, 25.17], [-8.48, -10.58, 26.25], [-8.48, -8.31, 26.34], [-8.48, -11.33, 28.41], [-8.48, -7.56, 28.49], [-2.83, -8.2, 29.59], [-10.35, -10.56, 30.0], [-7.23, -7.25, 31.72], [-7.73, -9.58, 32.87], [-9.62, -10.65, 33.53], [-9.43, -7.12, 34.09], [-4.1, -9.14, 47.07], [-6.38, -9.14, 46.43], [-4.9, -7.42, 45.61], [-7.15, -7.42, 44.89], [-5.65, -9.14, 44.02], [-4.16, -7.42, 43.25], [-6.42, -7.42, 42.44], [-4.92, -9.14, 41.67], [-7.17, -9.14, 40.87], [-5.66, -7.42, 40.06], [-4.16, -9.16, 39.29], [-6.43, -9.17, 38.49], [-4.91, -7.42, 37.7], [-7.21, -7.42, 36.96], [-5.74, -9.16, 36.1], [-4.05, -10.76, 35.35], [-7.87, -7.42, 47.07], [-2.61, -7.42, 46.43], [-8.67, -5.69, 45.61], [-3.38, -5.69, 44.89], [-9.42, -7.42, 44.02], [-7.93, -5.69, 43.25], [-2.65, -5.69, 42.44], [-8.69, -7.42, 41.67], [-3.4, -7.42, 40.87], [-1.9, -5.68, 40.08], [-7.93, -7.42, 39.3], [-2.67, -7.43, 38.56], [-8.71, -5.68, 37.73], [-3.46, -5.72, 36.89], [-9.52, -7.42, 36.27], [-8.13, -9.02, 35.12], [-4.1, -5.69, 47.07], [-6.38, -5.69, 46.43], [-4.9, -3.97, 45.61], [-7.15, -3.97, 44.89], [-5.65, -5.69, 44.02], [-4.16, -3.97, 43.25], [-6.42, -3.97, 42.44], [-4.92, -5.69, 41.67], [-7.17, -5.69, 40.87], [-5.67, -3.95, 40.08], [-4.17, -5.68, 39.29], [-6.42, -5.68, 38.49], [-4.95, -3.96, 37.7], [-7.19, -3.98, 36.81], [-5.66, -5.69, 36.06], [-4.05, -7.64, 34.97], [-7.87, -3.96, 47.07], [-2.61, -3.96, 46.43], [-1.13, -2.24, 45.61], [-3.38, -2.24, 44.89], [-1.89, -3.97, 44.02], [-7.93, -2.24, 43.25], [-2.65, -2.24, 42.44], [-8.69, -3.97, 41.67], [-3.4, -3.97, 40.87], [-1.9, -2.23, 40.06], [-7.93, -3.96, 39.27], [-2.68, -3.95, 38.49], [-1.18, -2.25, 37.65], [-3.44, -2.2, 36.78], [-1.95, -4.03, 36.16], [-8.08, -5.73, 35.37], [-4.1, -2.24, 47.07], [-6.38, -2.24, 46.43], [-4.9, -0.51, 45.61], [-7.15, -0.51, 44.89], [-5.65, -2.24, 44.02], [-4.16, -0.51, 43.25], [-6.42, -0.51, 42.44], [-4.92, -2.24, 41.67], [-7.17, -2.24, 40.87], [-5.67, -0.51, 40.05], [-4.16, -2.23, 39.26], [-6.43, -2.24, 38.49], [-4.91, -0.51, 37.65], [-7.22, -0.54, 36.89], [-5.71, -2.3, 36.06], [-4.12, -4.0, 35.41], [-0.33, -0.51, 47.07], [-2.61, -0.51, 46.43], [-4.9, -10.87, 45.61], [-7.15, -10.87, 44.89], [-1.89, -0.51, 44.02], [-4.16, -10.87, 43.25], [-6.42, -10.87, 42.44], [-1.15, -0.51, 41.67], [-3.4, -0.51, 40.87], [-5.67, -10.88, 40.07], [-0.4, -0.52, 39.26], [-2.66, -0.5, 38.45], [-4.95, -10.87, 37.69], [-7.21, -10.85, 36.78], [-1.92, -0.41, 36.05], [-0.81, -2.38, 35.06], [-7.87, -10.87, 47.07], [-10.15, -10.87, 46.43], [-8.67, -9.15, 45.61], [-3.38, -9.14, 44.89], [-9.42, -10.87, 44.02], [-7.93, -9.14, 43.25], [-10.19, -9.15, 42.44], [-8.69, -10.87, 41.67], [-3.4, -10.87, 40.87], [-9.43, -9.16, 40.08], [-7.93, -10.88, 39.26], [-10.2, -10.88, 38.47], [-8.7, -9.15, 37.71], [-3.46, -9.14, 36.89], [-9.42, -10.78, 36.06], [-4.36, -0.5, 35.04]], "relaxed_positions_A": [[-6.6, -3.7, 6.69], [-6.59, -1.6, 7.35], [-4.71, -0.57, 7.78], [-4.71, -4.23, 8.33], [-6.6, -1.6, 10.31], [-6.6, -5.26, 10.77], [-4.71, -4.54, 11.84], [-4.71, -2.26, 11.92], [-4.71, -5.28, 13.99], [-4.71, -1.52, 14.08], [-6.6, -2.27, 15.16], [-6.6, -4.67, 15.64], [-4.71, -1.37, 17.48], [-4.71, -3.77, 17.96], [-6.6, -4.53, 19.04], [-6.6, -0.76, 19.13], [-6.6, -3.78, 21.2], [-6.6, -1.51, 21.28], [-4.71, -0.75, 22.37], [-4.71, -4.39, 22.85], [-6.6, -1.65, 24.68], [-6.6, -5.29, 25.17], [-4.71, -4.54, 26.25], [-4.71, -2.26, 26.34], [-4.71, -5.28, 28.41], [-4.71, -1.52, 28.49], [-6.62, -2.21, 29.47], [-6.56, -4.69, 30.04], [-4.77, -0.78, 32.3], [-4.44, -4.29, 33.1], [-6.4, -4.04, 34.4], [-6.68, -0.71, 34.81], [-2.83, -3.7, 6.69], [-2.82, -1.6, 7.35], [-0.94, -0.57, 7.78], [-8.48, -4.23, 8.33], [-2.83, -1.6, 10.31], [-2.83, -5.26, 10.77], [-8.48, -4.54, 11.84], [-0.94, -2.26, 11.92], [-8.48, -5.28, 13.99], [-0.94, -1.52, 14.08], [-2.83, -2.27, 15.16], [-2.83, -4.67, 15.64], [-0.94, -1.37, 17.48], [-8.48, -3.77, 17.96], [-2.83, -4.53, 19.04], [-2.83, -0.76, 19.13], [-2.83, -3.78, 21.2], [-2.83, -1.51, 21.28], [-0.94, -0.75, 22.37], [-8.48, -4.39, 22.85], [-2.83, -1.65, 24.68], [-2.83, -5.29, 25.17], [-8.48, -4.54, 26.25], [-0.94, -2.26, 26.34], [-8.48, -5.28, 28.41], [-0.94, -1.52, 28.49], [-2.83, -2.22, 29.55], [-2.8, -4.57, 30.06], [-7.49, -1.24, 31.67], [-7.91, -3.51, 32.89], [-2.28, -4.21, 33.73], [-2.29, -0.88, 33.97], [-6.6, -9.74, 6.69], [-6.59, -7.64, 7.35], [-4.71, -6.61, 7.78], [-4.71, -10.28, 8.33], [-6.6, -7.64, 10.31], [-6.6, -11.3, 10.77], [-4.71, -10.58, 11.84], [-4.71, -8.31, 11.92], [-4.71, -11.33, 13.99], [-4.71, -7.56, 14.08], [-6.6, -8.31, 15.16], [-6.6, -10.71, 15.64], [-4.71, -7.41, 17.48], [-4.71, -9.82, 17.96], [-6.6, -10.57, 19.04], [-6.6, -6.8, 19.13], [-6.6, -9.82, 21.2], [-6.6, -7.55, 21.28], [-4.71, -6.79, 22.37], [-4.71, -10.43, 22.85], [-6.6, -7.69, 24.68], [-6.6, -11.33, 25.17], [-4.71, -10.58, 26.25], [-4.71, -8.31, 26.34], [-4.71, -11.33, 28.41], [-4.71, -7.56, 28.49], [-6.6, -8.38, 29.53], [-6.63, -10.9, 30.13], [-4.43, -6.76, 32.29], [-4.02, -9.87, 33.11], [-6.41, -10.75, 34.36], [-6.16, -7.4, 34.97], [-10.37, -9.74, 6.69], [-2.82, -7.64, 7.35], [-8.48, -6.61, 7.78], [-8.48, -10.28, 8.33], [-2.83, -7.64, 10.31], [-10.36, -11.3, 10.77], [-8.48, -10.58, 11.84], [-8.48, -8.31, 11.92], [-8.48, -11.33, 13.99], [-8.48, -7.56, 14.08], [-2.83, -8.31, 15.16], [-10.36, -10.71, 15.64], [-8.48, -7.41, 17.48], [-8.48, -9.82, 17.96], [-10.36, -10.57, 19.04], [-2.83, -6.8, 19.13], [-10.36, -9.82, 21.2], [-2.83, -7.55, 21.28], [-8.48, -6.79, 22.37], [-8.48, -10.43, 22.85], [-2.83, -7.69, 24.68], [-10.36, -11.33, 25.17], [-8.48, -10.58, 26.25], [-8.48, -8.31, 26.34], [-8.48, -11.33, 28.41], [-8.48, -7.56, 28.49], [-2.82, -8.22, 29.59], [-10.38, -10.58, 30.04], [-7.25, -7.23, 31.69], [-7.61, -9.55, 32.86], [-9.45, -10.67, 33.54], [-9.37, -7.17, 34.08], [-4.1, -9.13, 47.13], [-6.39, -9.13, 46.49], [-4.9, -7.41, 45.67], [-7.16, -7.4, 44.95], [-5.66, -9.13, 44.08], [-4.16, -7.4, 43.31], [-6.42, -7.41, 42.5], [-4.93, -9.13, 41.73], [-7.17, -9.13, 40.93], [-5.67, -7.41, 40.11], [-4.18, -9.15, 39.34], [-6.45, -9.17, 38.54], [-4.95, -7.41, 37.76], [-7.24, -7.41, 36.97], [-5.75, -9.16, 36.13], [-4.03, -10.68, 35.24], [-7.87, -7.4, 47.13], [-2.62, -7.4, 46.49], [-8.67, -5.68, 45.67], [-3.39, -5.68, 44.95], [-9.43, -7.4, 44.08], [-7.93, -5.68, 43.31], [-2.65, -5.68, 42.5], [-8.69, -7.41, 41.73], [-3.41, -7.4, 40.93], [-1.91, -5.67, 40.12], [-7.94, -7.41, 39.33], [-2.68, -7.41, 38.58], [-8.73, -5.68, 37.73], [-3.5, -5.68, 36.95], [-9.61, -7.41, 36.24], [-8.1, -8.94, 35.09], [-4.1, -5.68, 47.13], [-6.39, -5.68, 46.49], [-4.9, -3.95, 45.67], [-7.16, -3.95, 44.95], [-5.66, -5.68, 44.08], [-4.16, -3.95, 43.31], [-6.42, -3.95, 42.5], [-4.93, -5.68, 41.73], [-7.17, -5.68, 40.93], [-5.69, -3.93, 40.13], [-4.19, -5.66, 39.34], [-6.46, -5.66, 38.54], [-4.98, -3.93, 37.74], [-7.22, -3.96, 36.85], [-5.72, -5.68, 36.13], [-3.96, -8.09, 34.67], [-7.87, -3.95, 47.13], [-2.62, -3.95, 46.49], [-1.13, -2.23, 45.67], [-3.39, -2.23, 44.95], [-1.89, -3.95, 44.08], [-7.93, -2.23, 43.31], [-2.65, -2.23, 42.5], [-8.69, -3.95, 41.73], [-3.41, -3.95, 40.93], [-1.91, -2.22, 40.1], [-7.95, -3.94, 39.29], [-2.71, -3.95, 38.49], [-1.21, -2.23, 37.66], [-3.47, -2.21, 36.81], [-1.95, -4.04, 36.13], [-8.1, -5.73, 35.36], [-4.1, -2.22, 47.13], [-6.39, -2.23, 46.49], [-4.9, -0.5, 45.67], [-7.16, -0.5, 44.95], [-5.66, -2.23, 44.08], [-4.16, -0.5, 43.31], [-6.42, -0.5, 42.5], [-4.93, -2.23, 41.73], [-7.17, -2.23, 40.93], [-5.68, -0.5, 40.1], [-4.18, -2.21, 39.29], [-6.46, -2.2, 38.52], [-4.93, -0.5, 37.65], [-7.24, -0.51, 36.9], [-5.73, -2.29, 36.07], [-4.14, -4.01, 35.45], [-0.33, -0.5, 47.13], [-2.62, -0.5, 46.49], [-4.9, -10.86, 45.67], [-7.16, -10.86, 44.95], [-1.89, -0.5, 44.08], [-4.16, -10.86, 43.31], [-6.42, -10.86, 42.5], [-1.16, -0.5, 41.73], [-3.41, -0.5, 40.93], [-5.68, -10.87, 40.12], [-0.41, -0.5, 39.3], [-2.68, -0.49, 38.49], [-4.97, -10.85, 37.73], [-7.22, -10.83, 36.83], [-1.96, -0.41, 36.08], [-0.81, -2.35, 35.12], [-7.87, -10.86, 47.13], [-10.15, -10.86, 46.49], [-8.67, -9.13, 45.67], [-3.39, -9.13, 44.95], [-9.43, -10.86, 44.08], [-7.93, -9.13, 43.31], [-10.19, -9.13, 42.5], [-8.69, -10.86, 41.73], [-3.41, -10.86, 40.93], [-9.44, -9.14, 40.11], [-7.95, -10.87, 39.29], [-10.22, -10.86, 38.48], [-8.73, -9.13, 37.72], [-3.49, -9.14, 36.98], [-9.42, -10.76, 36.04], [-4.38, -0.57, 35.02]], "largest_force_eV_per_A": 0.049}, "notes_on_the_results": {"known_limit": "The crystals have begun to react or mix, which the values include, where atoms have lost at least half of their shortest bonds to their own crystal and are bonded to the other: 4 S of CuSbS₂ (from Sb to Ni) and 1 V of VNi₃ (from Ni to S). Against measurements of liquid metals on crystals with a gap, this method's works of separation did worse than predicting no change. They are those of ideal, clean faces, and can be many times the measured ones, above all on diamond, SiC and nitrides. Where a line on other endings gives only their values, their warnings weren't printed. Such an ending may have a field, charge in its bands, next to no gap or rearranged atoms, as about half of those in a test of junctions did.", "warnings": ["The interface has rearranged, moving an atom of S in CuSbS₂ by 1.6 Å. The work includes that, and another search could end elsewhere."]}, "run_times": ["structure search with the learned potential PET-MAD and D3 (240 atoms): 638 s on 16 vCPUs (AMD EPYC).", "r²SCAN+rVV10 potentials and edges of a bulk crystal in our DFT code (16 atoms): 7 s on 16 vCPUs (AMD EPYC).", "HSE06 band edges of a bulk crystal in our DFT code (16 atoms): 11 s on 16 vCPUs (AMD EPYC).", "r²SCAN+rVV10 relaxation of a slab in our DFT code, 7 runs (112 to 240 atoms): 85 to 2,732 s each on 16 vCPUs (AMD EPYC).", "r²SCAN+rVV10 single point of a slab in our DFT code, 3 runs (240 atoms): 588 to 802 s each on 60 vCPUs (AMD EPYC, Intel Xeon).", "r²SCAN+rVV10 single point of a slab in our DFT code, 4 runs (112 to 128 atoms): 58 to 260 s each on 16 vCPUs (AMD EPYC, Intel Xeon)."]}